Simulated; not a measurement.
{"property": "wetting of a surface by a metal: the energies of its first pseudomorphic layers", "metal": "Re", "substrate": "Ir(110)", "series": ["Whole layers on Ir(110), by the metal", "Whole layers of Re, by the substrate"], "slab": "The slab was cut from the bulk crystal, and its lowest 3 atoms are held. Its cell has 11 atoms.", "method": "Plane-wave PAW DFT, with a dipole correction, a 18×13 k-mesh shifted off Γ and 0.15 eV of Gaussian smearing, from which the energies are extrapolated to none. r²SCAN+rVV10 (cutoff 570 eV) chose the structures. PBEsol (420 eV), rev-vdW-DF2 (420 eV) and RPBE (420 eV) relaxed those again wherever they give a value, with no wider search. Each of these has its own lattice constant. In the DFT code each final energy had a search for lower electronic states with collinear spins, which doesn't try every magnetic order. There is no spin–orbit, zero-point or thermal term, and no vibrations were calculated. The free atom is in each method's lowest state, which needn't be the real atom's.", "search": "Each layer has one atom in the face's smallest cell. It was relaxed from each deep hollow of the best stack so far. The stacks of two and three were also built whole on the clean slab, with each layer in either of its two deepest places, and relaxed. Each method then relaxed the best again from a shifted start with no symmetry, while the other places may be saddles. The buried layer began as the first, with its atom and the substrate's top one swapped. The face's smallest cell allows nothing with a longer period, such as a slightly denser or looser layer, a dislocation, a ripple, or an alloy or antiferromagnetic order within a layer, any of which could lie lower. The clean face is unreconstructed too, which favours wetting where the real one reconstructs.", "definitions": "A layer's energy is the best stack's with it less the best without it, for each atom, over the unstrained bulk metal. If the first is negative, a whole layer is lower than large islands on this bare surface, so the metal wets it in equilibrium. If it's positive, this pseudomorphic layer alone doesn't wet.", "known_errors": "This method missed our own mark against measurements. In r²SCAN+rVV10 the first layer's sign gave the observed growth in 29 of 35 pairs, and wrongly said 'wets' in 1 and 'does not wet' in 5, while guessing that metals alone are wetted gets 29. Most of the latter misses are cobalt's. Real growth needn't be in equilibrium, and no nitride or carbide was among those pairs. On twelve of their own faces, metals' layers, which should be zero, were within 0.04 eV of it (about 1% of their cohesive energies). The smallest cell can hold a layer that isn't stable. ", "layers'_energies_over_the_bulk_metal_eV": {"layer 1": {"r²SCAN+rVV10": 0.01, "PBEsol": 0.07, "rev-vdW-DF2": 0.07, "RPBE": 0.12}, "layer 2": {"r²SCAN+rVV10": 0.16, "PBEsol": 0.13, "rev-vdW-DF2": 0.13, "RPBE": 0.15}, "layer 3": {"r²SCAN+rVV10": -0.15, "PBEsol": -0.15, "rev-vdW-DF2": -0.14, "RPBE": -0.15}}, "agreement_on_the_sign": {"layer 1": "too close to tell, as a value is within 0.04 eV of zero", "layer 2": "all 4 methods agree", "layer 3": "all 4 methods agree"}, "first_layer's_change_of_the_surface_energy_J_per_m2": {"r²SCAN+rVV10": 0.02, "PBEsol": 0.11, "rev-vdW-DF2": 0.11, "RPBE": 0.18}, "first_layer's_binding_against_free_atoms_eV": {"r²SCAN+rVV10": 7.95, "PBEsol": 8.72, "rev-vdW-DF2": 8.01, "RPBE": 6.93}, "first_layer_buried_under_the_substrate's_top_layer_over_lying_on_it_eV": {"r²SCAN+rVV10": -0.57, "PBEsol": -0.6, "rev-vdW-DF2": -0.58, "RPBE": -0.6}, "free_atom's_unpaired_electrons": {"r²SCAN+rVV10": 5.0, "PBEsol": 5.0, "rev-vdW-DF2": 5.0, "RPBE": 5.0}, "bulk_metal_cohesive_energy_eV": {"r²SCAN+rVV10": 7.96, "PBEsol": 8.79, "rev-vdW-DF2": 8.08, "RPBE": 7.04}, "in_r²SCAN+rVV10": {"surface_cell_ang": [[2.711, 0.0], [0.0, 3.834]], "bulk_metal": "hcp, with a = 2.752 Å and c = 4.453 Å", "principal_strains_of_the_layers_percent": {"against fcc (110) at the same volume per atom": [-1.2, -1.2]}, "clean_slab": {"work_function_eV": 4.93}, "with 1 layer": {"neighbours_beneath_from_the_first_layer_up": ["1 Ir at 2.57 Å and 4 Ir at 2.58 Å, and straight above Ir at a depth of 2.57 Å"], "bader_charges_from_the_first_layer_up_e": [0.43], "Hirshfeld_moments_from_the_first_layer_up_muB": [0.0], "top_layer's_d_band_centre_within_-10_to_8_eV_of_the_Fermi_level_eV": -1.17, "work_function_eV": 4.46, "atoms_ang": ["Ir 0.000 0.000 2.000", "Ir 1.356 1.917 3.356", "Ir 0.000 0.000 4.711", "Ir 1.356 1.917 6.071", "Ir 0.000 0.000 7.404", "Ir 1.356 1.917 8.748", "Ir 0.000 0.000 10.122", "Ir 1.356 1.917 11.486", "Ir 0.000 0.000 12.829", "Ir 1.356 1.917 14.186", "Ir 0.000 0.000 15.692", "Re 1.356 1.917 16.758"]}, "with 2 layers": {"neighbours_beneath_from_the_first_layer_up": ["2 Ir at 2.68 Å and 3 Ir at 2.77 Å, and straight above Ir at a depth of 2.77 Å", "2 Re at 2.53 Å, 1 Ir at 2.61 Å and 2 Re at 2.77 Å, and straight above Ir at a depth of 2.61 Å"], "bader_charges_from_the_first_layer_up_e": [0.33, 0.02], "Hirshfeld_moments_from_the_first_layer_up_muB": [0.0, 0.0], "top_layer's_d_band_centre_within_-10_to_8_eV_of_the_Fermi_level_eV": -0.81, "work_function_eV": 4.7, "atoms_ang": ["Ir 0.000 0.000 2.000", "Ir 1.356 1.917 3.356", "Ir 0.000 0.000 4.711", "Ir 1.357 1.917 6.072", "Ir 0.002 0.000 7.392", "Ir 1.355 1.917 8.760", "Ir 0.002 0.000 10.112", "Ir 1.360 1.917 11.464", "Ir -0.002 0.000 12.845", "Ir 1.354 1.917 14.195", "Ir 0.026 0.000 15.576", "Re 1.287 1.917 16.962", "Re 2.877 3.834 18.181"]}, "with 3 layers": {"neighbours_beneath_from_the_first_layer_up": ["4 Ir at 2.72 Å and 1 Ir at 2.77 Å, and straight above Ir at a depth of 2.77 Å", "4 Re at 2.74 Å and 1 Ir at 2.77 Å, and straight above Ir at a depth of 2.77 Å", "1 Re at 2.55 Å and 4 Re at 2.61 Å, and straight above Re at a depth of 2.55 Å"], "bader_charges_from_the_first_layer_up_e": [0.42, 0.06, -0.08], "Hirshfeld_moments_from_the_first_layer_up_muB": [0.0, 0.0, 0.0], "top_layer's_d_band_centre_within_-10_to_8_eV_of_the_Fermi_level_eV": -0.77, "work_function_eV": 4.61, "atoms_ang": ["Ir 0.000 0.000 2.000", "Ir 1.356 1.917 3.356", "Ir 0.000 0.000 4.711", "Ir 1.355 1.917 6.074", "Ir -0.001 0.000 7.393", "Ir 1.354 1.917 8.766", "Ir -0.001 0.000 10.114", "Ir 1.355 1.917 11.464", "Ir -0.001 0.000 12.846", "Ir 1.355 1.917 14.185", "Ir 0.000 0.000 15.582", "Re 1.356 1.917 16.950", "Re 2.712 3.834 18.354", "Re 4.068 5.751 19.496"]}, "with the buried layer": {"top_atoms_ang": ["Ir 0.000 0.000 12.839", "Ir 1.356 1.917 14.206", "Re 0.000 0.000 15.555", "Ir 1.356 1.917 16.793"]}}, "run_times": ["r²SCAN+rVV10 relaxation of a bulk metal in the DFT code, 2 runs (1 to 2 atoms): 12 to 18 s each on 8 vCPUs (AMD EPYC).", "r²SCAN+rVV10 relaxation of a clean slab (11 atoms): 221 s on 16 vCPUs (AMD EPYC).", "r²SCAN+rVV10 relaxation of whole layers, with the search for lower states, in the DFT code, 17 runs (12 to 14 atoms): 382 to 1,592 s each on 8 vCPUs (AMD EPYC, AMD EPYC 9755, Intel Xeon).", "r²SCAN+rVV10 relaxation of whole layers from a shifted start, with no symmetry, in the DFT code, 5 runs (12 to 14 atoms): 135 to 214 s each on 8 vCPUs (AMD EPYC, Intel Xeon).", "PBEsol relaxation of a bulk metal in the DFT code, 2 runs (1 to 2 atoms): 8 to 9 s each on 8 vCPUs (AMD EPYC).", "PBEsol relaxation of a clean slab (11 atoms): 13 s on 16 vCPUs (AMD EPYC).", "PBEsol relaxation of whole layers, with the search for lower states, in the DFT code, 4 runs (12 to 14 atoms): 111 to 144 s each on 8 vCPUs (AMD EPYC).", "PBEsol relaxation of whole layers from a shifted start, with no symmetry, in the DFT code, 4 runs (12 to 14 atoms): 70 to 111 s each on 8 vCPUs (AMD EPYC).", "rev-vdW-DF2 relaxation of a bulk metal in the DFT code, 2 runs (1 to 2 atoms): 7 to 11 s each on 8 vCPUs (AMD EPYC).", "rev-vdW-DF2 relaxation of a clean slab (11 atoms): 15 s on 16 vCPUs (AMD EPYC).", "rev-vdW-DF2 relaxation of whole layers, with the search for lower states, in the DFT code, 4 runs (12 to 14 atoms): 84 to 175 s each on 8 vCPUs (AMD EPYC).", "rev-vdW-DF2 relaxation of whole layers from a shifted start, with no symmetry, in the DFT code, 4 runs (12 to 14 atoms): 86 to 126 s each on 8 vCPUs (AMD EPYC).", "RPBE relaxation of a bulk metal in the DFT code, 2 runs (1 to 2 atoms): 8 to 9 s each on 8 vCPUs (AMD EPYC).", "RPBE relaxation of a clean slab (11 atoms): 15 s on 16 vCPUs (AMD EPYC).", "RPBE relaxation of whole layers, with the search for lower states, in the DFT code, 4 runs (12 to 14 atoms): 89 to 145 s each on 8 vCPUs (AMD EPYC).", "RPBE relaxation of whole layers from a shifted start, with no symmetry, in the DFT code, 4 runs (12 to 14 atoms): 76 to 109 s each on 8 vCPUs (AMD EPYC).", "r²SCAN+rVV10 single point of a clean slab, with the search for lower states, in the DFT code (11 atoms): 200 s on 16 vCPUs (AMD EPYC).", "r²SCAN+rVV10 states of a free atom in the DFT code (1 atoms): 43 s on 8 vCPUs (AMD EPYC).", "PBEsol single point of a clean slab, with the search for lower states, in the DFT code (11 atoms): 48 s on 16 vCPUs (AMD EPYC).", "PBEsol states of a free atom in the DFT code (1 atoms): 11 s on 8 vCPUs (AMD EPYC).", "rev-vdW-DF2 single point of a clean slab, with the search for lower states, in the DFT code (11 atoms): 61 s on 16 vCPUs (AMD EPYC).", "rev-vdW-DF2 states of a free atom in the DFT code (1 atoms): 17 s on 8 vCPUs (AMD EPYC).", "RPBE single point of a clean slab, with the search for lower states, in the DFT code (11 atoms): 53 s on 16 vCPUs (AMD EPYC).", "RPBE states of a free atom in the DFT code (1 atoms): 10 s on 8 vCPUs (AMD EPYC)."]}